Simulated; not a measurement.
{"formula": "MnRh4Ga3", "space_group": "R-3m", "property": "Bader charges", "method": {"name": "r²SCAN, with Bader's analysis of the density", "program": "our DFT code", "known_error": "In our tests on over 100 crystals, our DFT code's and VASP's mean charges of an element differed by 0.01 e in the median, and by about 0.3 e at most, in perchlorates, where our DFT code's match a calculation with all the electrons."}, "notes": ["Sites are numbered by element in the order of the structure's list, and are given only where an element's atoms differ by 0.05 e or more.", "A Bader charge is not an oxidation state: in a salt it's usually smaller, and in an alloy it also counts how the atoms share the space.", "Our own script averages the atoms' charges, and gives any maximum of the density on a bond between two like atoms of a non-metal or metalloid to those atoms.", "Electrons between the atoms, as in an electride, count as an atom's unless the density has a maximum there.", "The remaining notes are on the crystal's structure and ground state.", "r²SCAN can give a metal moments that are too large, or that the real one lacks, and can choose the wrong order."], "caution": "The crystal's structure or ground state is in some doubt; see the notes after the results.", "structure": {"cell": {"a": 4.256, "c": 20.811}, "sites": [["Mn", "3a", 0, 0, 0], ["Rh", "6c", 0, 0, 0.1275], ["Rh", "6c", 0, 0, 0.378], ["Ga", "3b", 0, 0, 0.5], ["Ga", "6c", 0, 0, 0.2535]], "relaxed_in": "r²SCAN", "starting_structure": "a guess, made by putting other elements into another crystal's structure, and relaxing or resizing it with learned potentials"}, "values": {"mean_charges_e": {"Mn": 0.88, "Rh": -0.69, "Ga": 0.62}, "charges_of_unlike_sites_e": {"Rh1": -0.64, "Rh2": -0.74, "Ga1": 0.67, "Ga2": 0.6}, "mean_basin_volumes_Å3": {"Mn": 10.0, "Rh": 16.5, "Ga": 11.0}}, "ground_state": {"method": "r²SCAN", "program": "our DFT code", "energy_above_hull_meV_per_atom": 0, "magnetic_order": "ferromagnetic"}, "notes_on_the_results": {"notes": ["The remaining notes are on the crystal's structure and ground state.", "Learned potentials relaxed some other structures of this formula and put them higher, and DFT didn't calculate them, so one may still be lower."]}, "run_times": {"this_property": ["Our DFT code, r²SCAN single point with Bader charges (8 atoms, 864 k-points, spin-polarised): 73 s on 4 vCPUs (AMD EPYC)."]}}